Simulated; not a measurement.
{"formula": "Fr5CuO2Te", "space_group": "P4/mmm", "property": "effective masses", "method": {"name": "r²SCAN+rVV10 without spin–orbit coupling or phonons, as the bare bands' conductivity masses, averaged over each edge's carriers at 300 K", "program": "The DFT code and BoltzTraP2 26.3.1"}, "notes": ["A carrier's mass is the harmonic mean over directions.", "The distance to the next band is the least at one k-point, among the states within 0.1 eV of the edge.", "Values are capped at 50 mₑ. A heavier mass is only rough, and the interpolation's noise can make it far too light.", "The remaining notes are on the crystal's structure and ground state.", "Nearly all the compounds of Fr from which the hull is built are copies of like elements' compounds, so a missing competing phase is likelier than usual.", "r²SCAN+rVV10 puts Cu's and Ag's filled d levels too high, so such a compound's gap is typically 0.6 to 1.1 eV too narrow, and can close."], "caution": "Some of these results are doubtful; see the notes after them.", "structure": {"cell": {"a": 6.039, "c": 9.607}, "sites": [["Fr", "1a", 0, 0, 0], ["Fr", "4i", 0, 0.5, 0.2762], ["Cu", "1b", 0, 0, 0.5], ["O", "2g", 0, 0, 0.3142], ["Te", "1c", 0.5, 0.5, 0]], "relaxed_in": "r²SCAN+rVV10", "starting_structure": "a guess, made by putting other elements into another crystal's structure, with its cell estimated from like compounds, by learned potentials and a fit to DFT's volumes"}, "values": {"electron_mass_mₑ": 0.44, "electron_masses_by_direction_mₑ": {"in the ab plane": 0.5, "along c": 0.36}, "electron_density_of_states_mass_mₑ": 0.43, "effective_density_of_conduction_states_at_300_K_per_cm3": 7.1e+18, "conduction_bottom_at": "Γ", "distance_to_the_next_conduction_band_eV": 1.21, "hole_mass_mₑ": 2.5, "hole_masses_by_direction_mₑ": {"in the ab plane": 1.7, "along c": "over 50"}, "hole_density_of_states_mass_mₑ": 10, "effective_density_of_valence_states_at_300_K_per_cm3": 8e+20, "valence_top_at": "Z", "distance_to_the_next_valence_band_eV": 0.0}, "ground_state": {"method": "r²SCAN+rVV10", "program": "dft", "energy_above_hull_meV_per_atom": 0, "magnetic_order": "none"}, "notes_on_the_results": {"notes": ["The valence band comes within 0.02 eV of its top at Γ too.", "Holes, whose edge lies at Z: 1.70 mₑ in the ab plane and 170 along c, with a harmonic mean of 2.54. Their band comes within 0.02 eV of that edge at Γ, where the gap counts as direct. Their density-of-states mass, with all bands and valleys, is 10.0 mₑ. Two bands meet at the edge, to within 5 meV.", "The gap of these bands, 0.40 eV, is well under HSE06's with spin–orbit coupling, 1.49, so their edges may be other states than the real ones, or have other shapes."], "on_the_method": {"known_error": "These bands' gap is far from HSE06's, which our tests don't cover, and a light band's mass can then be off by a factor of two or more."}}, "run_times": {"this_property": ["r²SCAN+rVV10 single point with band energies, 3 runs (9 atoms, 64 k-points): from 63 s (bands at 1 k-point) to 97 s (bands at 24 k-points) on 4 vCPUs (Intel Xeon), summing to 4.2 min.", "r²SCAN+rVV10 single point with band energies, 4 runs (9 atoms, 64 k-points): from 47 s (bands at 108 k-points) to 88 s (bands at 320 k-points) on 16 vCPUs (Intel Xeon), summing to 5.0 min.", "BoltzTraP2, band interpolation and Boltzmann transport (9 atoms, 3 bands, 390 irreducible k-points): 8 s on 4 vCPUs (AMD EPYC).", "Together these used 98 vCPU-minutes."]}}